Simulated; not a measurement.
{"formula": "Gd3AcV4O16", "space_group": "C222", "property": "band gap", "method": {"name": "HSE06, without phonons or spin–orbit coupling, but for the values that name the coupling", "program": "dft", "known_error": "In our tests on 35 oxides of early transition metals to which it gave over 4 eV, HSE06's gap was always wider than the measured one, mostly an edge of absorption, by 1.0 eV on average."}, "notes": ["Whether the gap is direct is left open, since the calculated cell is nearly 2 copies of a smaller one, whose bands it folds together.", "That is with the moments along c, and is only an estimate, since a magnet's band edges may be other states in the two methods.", "The remaining notes are on the crystal's structure and ground state.", "r²SCAN can choose the wrong magnetic order, or give one to a crystal that really has none."], "caution": "The crystal's structure or ground state is in some doubt; see the notes after the results.", "values": {"band_gap_eV": 4.54, "gap_type": null, "least_direct_gap_eV": null, "band_gap_with_spin_orbit_eV": 4.51}, "structure": {"cell": {"a": 6.442, "b": 10.295, "c": 10.408}, "sites": [["Gd", "2a", 0, 0, 0], ["Gd", "4k", 0.25, 0.25, 0.2432], ["Ac", "2c", 0.5, 0, 0.5], ["V", "2b", 0, 0.5, 0], ["V", "2d", 0, 0, 0.5], ["V", "4k", 0.25, 0.25, 0.7624], ["O", "8l", 0.0766, 0.3366, 0.6732], ["O", "8l", 0.0786, 0.1581, 0.8493], ["O", "8l", 0.1609, 0.0935, 0.4075], ["O", "8l", 0.1696, 0.4095, 0.0898]], "relaxed_in": "r²SCAN", "starting_structure": "a guess, made by putting other elements into another crystal's structure, and relaxing or resizing it with learned potentials"}, "ground_state": {"method": "r²SCAN", "program": "dft", "energy_above_hull_meV_per_atom": 15, "band_gap_eV": 3.39, "band_gap_with_spin_orbit_eV": 3.36, "magnetic_order": "ferrimagnetic", "kind_of_order_is_decided_in_this_method": false}, "notes_on_the_results": {"notes": ["The gap with spin–orbit coupling is HSE06's, less the 0.03 eV that the coupling takes from the gap in r²SCAN on this structure.", "The remaining notes are on the crystal's structure and ground state.", "The magnetic order is undecided, since the lowest states are too close to rank with confidence."]}, "run_times": {"this_property": ["HSE06 single point with band energies (24 atoms, 16 k-points, bands at 3 k-points, spin-polarised): 51 s on 32 vCPUs (Intel Xeon)."]}}